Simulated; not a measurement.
{"series": "Selective deposition: Ru(EtCp)₂ [bis(ethylcyclopentadienyl)ruthenium] on a layer of each inhibitor on bare WC(0001), ending in W", "what_changes": "the inhibitor", "about": "These values are gathered from the members' own records, and the series may have further members that aren't given here. A pair of members is compared in the methods that have both. The methods disagree on it if two put it in opposite orders, each by more than any stated margin, and it's otherwise too close to tell if one is within that margin. Signs are counted likewise. A percentage is null where the mean size is within the margin. Agreement between methods doesn't show that they're right.", "quantities": [{"quantity": "the whole precursor's adsorption energy on the full layer, in eV", "methods_and_checks": ["Plane-wave PAW DFT on slabs in the DFT code. Learned potentials proposed the structures, r²SCAN+rVV10 converged them, and any other method is a single point on those. Energies have no zero-point terms. Each member has the fastest of its searched reactions, by transition-state theory at 250 °C and 10 Pa, so the sort can change along the series. A product can fall back until its by-product leaves, or until a further step uses it up, which is assumed to take a second. An H atom that splits off an arriving molecule on a metal is assumed not to return. The layer is one packing in a small periodic cell, on an ideal slab, and a missing molecule repeats in every cell. A real layer has a range of gaps, and boundaries and dirt, and can spread aside to make room. A co-reactant can also change it, as by hydrolysing a silane's remaining ligands. So these numbers don't say whether a real film grows. No barrier in a layer has been checked against a measurement. Forty cases on layers were searched again, from another seed and with twice the effort. In r²SCAN+rVV10, 76 bound states moved by 0.06 eV on average (5% of the binding), and three were lower by 0.2 to 0.9 eV. 126 reactions' tops moved by 0.15 eV (13% of their mean distance from the gas's level): 12 were lower by 0.2 to 1.3 eV, and 14 higher by 0.2 to 1.0. So the fastest rate at 250 °C moved over a hundredfold on 17 of 75 faces. Both searches share their potentials and their rules for sites, and can miss the same path. These are calculated steps on ideal slabs, and no forecast of whether or where a film grows, even where the methods agree. A rule that we built on such steps called 22 of 50 published cases of selective deposition rightly (44%), where always saying “no selectivity” gets 25."], "members": [{"member": "SiMe₃(NMe₂) [(dimethylamino)trimethylsilane]", "r²SCAN+rVV10": -0.97, "rev-vdW-DF2": -0.86, "optB88-vdW": -1.19}, {"member": "aniline", "r²SCAN+rVV10": -1.09, "rev-vdW-DF2": -0.94, "optB88-vdW": -1.29}], "agreement": {"margin": 0.1, "all methods": {"on_each_member's_sign": {"agree": 2, "disagree": 0}, "on_each_pair's_order": {"agree": 0, "disagree": 0, "too_close_to_tell": 1}}, "rev-vdW-DF2 against r²SCAN+rVV10": {"on_each_member's_sign": {"agree": 2, "disagree": 0}, "on_each_pair's_order": {"agree": 0, "disagree": 0, "too_close_to_tell": 1}, "mean_difference": 0.13, "mean_absolute_difference_as_percent_of_the_mean_size": 12.6, "mean_absolute_difference_in_changes_between_members_as_percent_of_their_mean_size": 33.3}, "optB88-vdW against r²SCAN+rVV10": {"on_each_member's_sign": {"agree": 2, "disagree": 0}, "on_each_pair's_order": {"agree": 0, "disagree": 0, "too_close_to_tell": 1}, "mean_difference": -0.21, "mean_absolute_difference_as_percent_of_the_mean_size": 20.4, "mean_absolute_difference_in_changes_between_members_as_percent_of_their_mean_size": 16.7}}}]}